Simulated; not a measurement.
{"material": "Fm-3m BaS(100) on Pnma BeAl₂O₄(010)", "family": "junctions of semiconductors and insulators", "design": {"substrate": "BeAl2O4", "film": "BaS", "fit": 1}, "method": "One abrupt interface between two stoichiometric slabs in vacuum, at 0 K, with the film strained to the substrate. Indices are on the axes of each space group's standard setting. Each crystal was relaxed beforehand in r²SCAN+rVV10 in VASP. The learned potential PET-MAD ranked its faces and endings, and with D3 chose the arrangement, and but for magnetic metals and some other magnets set the film's thinning and inner displacements and each slab's far face, which DFT holds as they are. r²SCAN+rVV10 in our DFT code (PAW, 480 eV, dipole correction) relaxed up to 6 Å on each side of the interface, and the same atoms of each slab alone, for up to three pairs of endings. The values are those of the pair with the highest work of separation less the cost of its two cuts, which is the potential's less what the bare slabs gain in DFT. Band edges are those of the unstrained bulk crystals in HSE06, plus any spin–orbit shift from r²SCAN in VASP, lined up by the atoms' potentials in each slab's middle, and followed to the interface along any field there.", "check_against_measurements": {"summary": "The valence offsets were compared with published measurements on 103 pairs, whatever face was measured, and the conduction offsets on 40, many of them derived from measured gaps. They were 0.91 and 0.93 eV off (root mean square). Half of the valence offsets were within 0.38 eV, but 19 missed by over 1 eV, and the worst by 3.9 eV. Sorted afterwards, those with a face that is said to be made neutral by a partly filled plane, or with a warning of a field, did no better than predicting no change, and those with a gap of over 6 eV were about 1.2 eV off. The work and the dipole are unchecked. About a fifth of the library was added after this comparison: most of its magnets, ordered alloys and semimetals, every crystal of over 24 atoms, and those with Pr, Nd or a noble gas.", "properties": {"valence offset": {"bar": "missed, with a mean error in a change of 0.92 eV, against a bar of 0.35 and 1.76 for predicting no change", "least_change_taken_as_resolved": "0.95 eV"}, "conduction offset": {"bar": "missed, with a mean error in a change of 0.70 eV, against a bar of 0.35 and 1.42 for predicting no change", "least_change_taken_as_resolved": "0.95 eV"}}}, "known_limit": "Our DFT code often warns that a k-mesh, which is shifted off Γ, lacks the crystal's symmetry. For 107 bulk crystals with that warning, the HSE06 gaps were within 0.1 eV of VASP's. Its effect on the slabs is untested.", "warnings": ["Only those faces of BeAl₂O₄ that have small cells were tried, so it may have one of lower energy.", "Nothing tests how far the two crystals would react in time, or whether this interface could be grown. Other faces, endings or oxygen contents can give very different values."], "caution": "Some of these results are doubtful; see the notes after them.", "substrate": {"formula": "BeAl2O4", "space_group": "Pnma", "lattice_lengths_A": [9.377, 5.46, 4.415], "face": "(010)", "cells_in_the_ending": 1, "outer_planes_before_relaxing": "AlO₂, Be₂Al₂O₄ at 1.4 Å, Al₂O₄ at 2.8 Å (the cut goes through a plane of Al₂O₄, and leaves it partly filled, with AlO₂)", "on_the_relaxed_bare_face": "each element's outermost atom lies at a depth of 0.0 Å for O, 0.2 Å for Al and 1.4 Å for Be", "hse06_gap_eV": 8.41, "r2scan_rvv10_gap_without_spin_orbit_coupling_eV": 7.38, "spin_orbit_coupling_included": false, "bare_ionisation_energy_eV": 8.81, "bare_electron_affinity_eV": 0.41}, "film": {"formula": "BaS", "space_group": "Fm-3m", "lattice_lengths_A": [6.388, 6.388, 6.388], "face": "(100)", "cells_in_the_ending": 1, "outer_planes_before_relaxing": "BaS, BaS at 3.2 Å", "on_the_relaxed_bare_face": "each element's outermost atom lies at a depth of 0.0 Å for Ba and 0.0 Å for S", "note": "The lattice lengths are the unstrained crystal's, and the bare levels the strained film's.", "hse06_gap_eV": 3.07, "r2scan_rvv10_gap_without_spin_orbit_coupling_eV": 2.5, "spin_orbit_coupling_included": true, "bare_ionisation_energy_eV": 5.01, "bare_electron_affinity_eV": 1.94}, "fit": "2 cells of BaS(100) on 1 of BeAl₂O₄(010), with [011] along [001], in 41.4 Å² and 108 atoms; the film is strained by +3.8% and −2.3% in the plane and −0.1% along its normal", "values": {"valence_offset_eV": 2.69, "conduction_offset_eV": -2.65, "work_of_separation_J_per_m2": 1.28, "shortest_distance_across_A": 2.26, "interface_dipole_eV": -1.11, "alignment": "straddling (type I), with the lower conduction edge in BaS and the higher valence edge in BaS"}, "standard_errors": {}, "definitions": {"valence_offset_eV": "The film's valence edge less the substrate's.", "conduction_offset_eV": "The film's conduction edge less the substrate's.", "work_of_separation_J_per_m2": "The energy to part the interface into two relaxed slabs, with the film still strained.", "shortest_distance_across_A": "The shortest distance between an atom of the substrate and one of the film.", "interface_dipole_eV": "How far joining raises the film's levels against the substrate's, from where a common vacuum level puts them."}, "search": ["the learned potential PET-MAD, with D3's dispersion, relaxed 32 placings, and has a work of separation of 1.33 J/m² for this one", "BeAl₂O₄ ends, before relaxing and in one cell of its face, in AlO₂, Be₂Al₂O₄ at 1.4 Å, Al₂O₄ at 2.8 Å (the cut goes through a plane of Al₂O₄, and leaves it partly filled, with AlO₂)", "BaS ends, before relaxing and in one cell of its face, in BaS, BaS at 3.2 Å"], "other_endings": [], "bonding": "shortest distance across 2.26 Å (S–Al, the film's atom first); contacts within 1.17 times their covalent radii and 0.7 Å of both atoms' shortest: S–Al 2.4 per nm² at 2.26 Å, Ba–O 4.8 per nm² at 2.61–2.72 Å", "structure": {"cell_A": [[4.415, 0.0, 0.0], [0.0, 9.377, 0.0], [0.0, 0.0, 48.0]], "symbols": "O Al O Be Be Al Al O O O O O O Al Al O O Be Be Al Al O O O O O O Al Al O O Be Be Al Al O O O O O O Al Al O O Be Be Al Al O O O O O O Al Al O O Be Be Al Al O O O O O O Al Al O O Be Be Al Al O O O O O Al O Ba S Ba S Ba S Ba S Ba S Ba S Ba S Ba S Ba S Ba S Ba S Ba S", "substrate_atoms": 84, "positions_from_the_learned_potential_A": [[3.26, 8.02, 6.74], [4.34, 9.31, 6.97], [0.93, 1.44, 6.93], [1.86, 0.81, 8.11], [0.14, 5.35, 8.31], [0.09, 2.46, 8.33], [2.44, 7.3, 8.18], [3.4, 0.89, 8.23], [3.1, 5.62, 8.09], [0.89, 4.02, 8.15], [1.14, 8.68, 8.19], [1.04, 6.22, 9.32], [1.13, 1.48, 9.49], [2.17, 4.67, 9.35], [0.0, 9.36, 9.59], [3.3, 3.14, 9.59], [3.3, 7.87, 9.67], [2.51, 8.52, 10.93], [4.1, 3.85, 10.88], [0.03, 6.8, 10.87], [2.19, 2.15, 10.91], [0.95, 8.51, 10.91], [1.26, 3.85, 10.86], [3.34, 5.31, 10.85], [3.27, 0.64, 10.92], [3.28, 7.85, 12.17], [3.34, 3.16, 12.17], [0.0, 0.0, 12.25], [2.21, 4.69, 12.25], [1.13, 1.53, 12.34], [1.07, 6.22, 12.34], [1.92, 0.87, 13.62], [0.29, 5.56, 13.62], [4.39, 2.56, 13.62], [2.23, 7.24, 13.62], [3.47, 0.85, 13.62], [3.15, 5.54, 13.62], [1.07, 4.06, 13.62], [1.14, 8.75, 13.62], [1.07, 6.22, 14.9], [1.13, 1.53, 14.9], [2.21, 4.69, 14.98], [0.0, 0.0, 14.98], [3.34, 3.16, 15.07], [3.28, 7.85, 15.07], [2.5, 8.51, 16.35], [4.12, 3.82, 16.35], [0.02, 6.82, 16.35], [2.18, 2.13, 16.35], [0.94, 8.53, 16.35], [1.27, 3.84, 16.35], [3.35, 5.32, 16.35], [3.27, 0.63, 16.35], [3.28, 7.85, 17.63], [3.34, 3.16, 17.63], [0.0, 0.0, 17.71], [2.21, 4.69, 17.71], [1.13, 1.53, 17.8], [1.07, 6.22, 17.8], [1.9, 0.85, 19.08], [0.29, 5.53, 19.02], [4.4, 2.55, 19.04], [2.23, 7.25, 19.07], [3.47, 0.84, 19.11], [3.15, 5.55, 19.07], [1.07, 4.05, 19.07], [1.14, 8.76, 19.12], [1.08, 6.2, 20.28], [1.1, 1.57, 20.37], [2.2, 4.72, 20.43], [4.37, 0.04, 20.6], [3.35, 3.23, 20.46], [3.24, 7.83, 20.65], [2.33, 8.72, 21.63], [4.08, 3.87, 21.85], [0.16, 6.79, 21.68], [2.32, 2.23, 21.6], [0.87, 8.47, 21.86], [1.23, 3.81, 21.82], [3.31, 5.37, 21.83], [3.1, 0.65, 21.8], [3.23, 3.13, 22.98], [2.13, 4.77, 23.18], [1.0, 6.15, 23.13], [2.23, 9.36, 41.26], [0.02, 2.33, 41.26], [0.02, 2.33, 38.14], [2.22, 9.36, 38.15], [2.22, 9.36, 34.94], [0.01, 2.33, 34.94], [0.01, 2.33, 31.75], [2.22, 9.36, 31.75], [2.22, 9.37, 28.56], [0.0, 2.35, 28.55], [4.32, 2.19, 25.26], [2.21, 0.0, 25.48], [2.23, 4.67, 41.26], [0.02, 7.02, 41.26], [0.02, 7.02, 38.14], [2.22, 4.68, 38.15], [2.22, 4.67, 34.94], [0.01, 7.01, 34.94], [0.01, 7.01, 31.75], [2.22, 4.67, 31.75], [2.22, 4.66, 28.56], [0.02, 7.0, 28.58], [0.1, 7.15, 25.34], [2.26, 4.67, 25.45]], "relaxed_positions_A": [[3.26, 8.02, 6.74], [4.34, 9.31, 6.97], [0.93, 1.44, 6.93], [1.86, 0.81, 8.11], [0.14, 5.35, 8.31], [0.09, 2.46, 8.33], [2.44, 7.3, 8.18], [3.4, 0.89, 8.23], [3.1, 5.62, 8.09], [0.89, 4.02, 8.15], [1.14, 8.68, 8.19], [1.04, 6.22, 9.32], [1.13, 1.48, 9.49], [2.17, 4.67, 9.35], [0.0, 9.36, 9.59], [3.3, 3.14, 9.59], [3.3, 7.87, 9.67], [2.51, 8.52, 10.93], [4.1, 3.85, 10.88], [0.03, 6.8, 10.87], [2.19, 2.15, 10.91], [0.95, 8.51, 10.91], [1.26, 3.85, 10.86], [3.34, 5.31, 10.85], [3.27, 0.64, 10.92], [3.28, 7.85, 12.17], [3.34, 3.16, 12.17], [0.0, 0.0, 12.25], [2.21, 4.69, 12.25], [1.13, 1.53, 12.34], [1.07, 6.22, 12.34], [1.92, 0.87, 13.62], [0.29, 5.56, 13.62], [4.39, 2.56, 13.62], [2.23, 7.24, 13.62], [3.47, 0.85, 13.62], [3.15, 5.54, 13.62], [1.07, 4.06, 13.62], [1.14, 8.75, 13.62], [1.07, 6.22, 14.9], [1.13, 1.53, 14.9], [2.21, 4.69, 14.98], [0.0, 0.0, 14.98], [3.34, 3.16, 15.07], [3.28, 7.85, 15.07], [2.5, 8.51, 16.35], [4.12, 3.82, 16.35], [0.02, 6.82, 16.35], [2.18, 2.13, 16.35], [0.94, 8.53, 16.35], [1.27, 3.84, 16.35], [3.35, 5.32, 16.35], [3.27, 0.63, 16.35], [3.28, 7.85, 17.63], [3.34, 3.16, 17.63], [0.0, 0.0, 17.71], [2.21, 4.69, 17.71], [1.13, 1.53, 17.8], [1.07, 6.22, 17.8], [1.89, 0.85, 19.09], [0.29, 5.53, 19.03], [4.4, 2.55, 19.05], [2.23, 7.26, 19.08], [3.46, 0.84, 19.1], [3.15, 5.55, 19.07], [1.07, 4.06, 19.06], [1.13, 8.76, 19.11], [1.08, 6.2, 20.28], [1.09, 1.57, 20.37], [2.2, 4.72, 20.44], [4.37, 0.04, 20.6], [3.35, 3.23, 20.46], [3.23, 7.83, 20.64], [2.34, 8.71, 21.67], [4.08, 3.87, 21.86], [0.16, 6.78, 21.7], [2.32, 2.24, 21.62], [0.87, 8.47, 21.85], [1.22, 3.81, 21.82], [3.32, 5.36, 21.83], [3.1, 0.66, 21.79], [3.23, 3.13, 22.99], [2.15, 4.77, 23.2], [1.01, 6.14, 23.13], [2.25, 9.36, 41.26], [0.05, 2.33, 41.26], [0.05, 2.33, 38.14], [2.25, 9.36, 38.15], [2.25, 9.36, 34.94], [0.04, 2.33, 34.94], [0.04, 2.33, 31.75], [2.25, 9.36, 31.75], [2.25, 9.37, 28.57], [0.04, 2.34, 28.52], [4.38, 2.19, 25.27], [2.26, -0.01, 25.45], [2.25, 4.67, 41.26], [0.05, 7.02, 41.26], [0.05, 7.02, 38.14], [2.25, 4.67, 38.15], [2.25, 4.67, 34.94], [0.04, 7.01, 34.94], [0.04, 7.01, 31.75], [2.25, 4.67, 31.75], [2.25, 4.66, 28.59], [0.05, 7.0, 28.57], [0.13, 7.14, 25.38], [2.29, 4.67, 25.46]], "largest_force_eV_per_A": 0.065}, "notes_on_the_results": {"warnings": ["BeAl₂O₄'s bare levels, and so the dipole, are those of its partly filled plane, and may be far from a real surface's. So may the line-up, where the crystals hardly bond."]}, "run_times": ["structure search with the learned potential PET-MAD and D3 (108 atoms): 213 s on 16 vCPUs (AMD EPYC).", "r²SCAN+rVV10 potentials and edges of a bulk crystal in our DFT code, 2 runs (2 to 28 atoms): 4 to 5 s each on 16 vCPUs (AMD EPYC).", "HSE06 band edges of a bulk crystal in our DFT code, 2 runs (2 to 28 atoms): 8 to 11 s each on 16 vCPUs (AMD EPYC).", "r²SCAN+rVV10 relaxation of a slab in our DFT code, 3 runs (24 to 108 atoms): 30 to 324 s each on 16 vCPUs (Intel Xeon).", "r²SCAN+rVV10 single point of a slab in our DFT code, 3 runs (24 to 108 atoms): 22 to 82 s each on 16 vCPUs (Intel Xeon)."]}